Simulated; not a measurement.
{"title": "Diffusion of Al through NbC, as an interstitial", "series": ["Al in conducting carbides, between the sites", "Guests in NbC, between the sites"], "method": "Plane-wave PAW DFT in our DFT code, in a neutral periodic cell of the ideal crystal, of fixed size, at 0 K, with no zero-point energy or spin–orbit coupling. The learned potential PET-OMat-S 1.0 proposed starting structures, and gives none of the values. r²SCAN relaxed them with quicker settings: a 2×2×2 k-mesh, a smearing of 0.2 eV, coarser grids, larger cores for a host's late metals, and plane waves that fade out around 390 eV. r²SCAN's energies are single points at those structures, on a 5×5×5 mesh (interpolated from a coarser one) with that cutoff at 390 eV and a search for lower electronic and magnetic states, and are extrapolated from a smearing of 0.1 eV to none. PBEsol, RPBE and optB86b-vdW gave single points on the coarse mesh, with spin only where r²SCAN has moments and with those structures stretched to each one's own lattice, and take r²SCAN's correction for the mesh. HSE06 did likewise at r²SCAN's lattice, for r²SCAN's lowest form and highest saddle alone, though a hybrid on so coarse a mesh is unreliable in a conductor.", "search": "The potential found 4 forms and tried 37 paths between them. r²SCAN then made 9 relaxations, screened the saddles that could matter by single points, and made 1 climbing-image elastic band, from bent starts. No saddle's vibrations were calculated. The search lets the guest push out a host atom that stays near, but adds no other defect to the ideal crystal. This is diffusion through the perfect lattice, while in a real film grain boundaries are often much faster.", "definitions": "The migration barrier is the highest saddle of the lowest path found on which the guest can travel without end, over the defect's lowest form. The highest saddle over the guest's own element is the solution energy plus the barrier. The guest comes from face-centred cubic Al. The host's formation energy takes its carbon from diamond. A relaxation volume is by how much the defect would swell a free crystal, and directions are on the conventional cell's three axes.", "known_errors": "Interstitials' barriers in compounds haven't been checked against measurements. In tests, a final mesh 1.6 times as dense moved 9 barriers by 0.01 eV on average (0.4% of their size, and 0.03 eV at most), and 21 vacancies' formation energies by 0.03 eV on average (1.4% of their size, and 0.13 eV at most). Cells of twice the size moved 14 barriers by 0.09 eV on average (3.0% of their size, and 0.39 eV at most), and 12 vacancies' formation energies by 0.07 eV on average (2.3% of their size, and 0.29 eV at most). VASP in our DFT code's place moved 7 barriers by 0.01 eV on average (0.3% of their size, and 0.02 eV at most), and 4 vacancies' formation energies by 0.01 eV on average (0.3% of their size, and 0.02 eV at most). The search can miss a lower path or form. Of 53 routes that a test searched again, twice as hard and with other potentials, 4 ended with a saddle or a resting form over 0.1 eV lower, and 2 with one that much higher, by up to 23% of the barrier. ", "host": {"name": "NbC", "structure": "rock salt", "space_group": "Fm-3m (225)", "r²SCAN lattice constants, Å": [4.482, 4.482, 4.482], "r²SCAN bulk modulus, GPa": 311, "supercell": "128 sites, at least 12.68 Å from their images", "formation energy, eV per atom": {"r²SCAN": -0.69, "PBEsol": -0.63, "RPBE": -0.61, "optB86b-vdW": -0.65}, "r²SCAN mean Bader charges, e": {"Nb": 1.85, "C": -1.85}, "r²SCAN chemical potentials, in eV from the pure elements'": {"Nb-rich (where C vacancies cost nothing)": {"Nb": -1.32, "C": -0.06}, "C-rich": {"Nb": -1.38, "C": 0.0}}}, "values": {"migration barrier, eV": {"r²SCAN": 2.49, "PBEsol": 2.45, "RPBE": 2.34, "optB86b-vdW": 2.43, "HSE06": 2.44}, "solution energy, eV": {"r²SCAN": 6.74, "PBEsol": 7.04, "RPBE": 6.74, "optB86b-vdW": 6.81}, "highest saddle over the guest's own element, eV": {"r²SCAN": 9.24, "PBEsol": 9.49, "RPBE": 9.08, "optB86b-vdW": 9.24}, "directions": "That barrier is for travel in all three dimensions.", "agreement": "r²SCAN, PBEsol, RPBE and optB86b-vdW put the migration barrier from 2.34 to 2.49 eV, a spread of 6% of r²SCAN's value."}, "rates": {"about": "Each is log₁₀ of a rate in s⁻¹, as ν exp(−E/kT) with that functional's energy. ν is 9.3 THz, the frequency in a sine-shaped well of the limiting hop's r²SCAN height, length and mass. That leaves out the entropy and the number of equivalent hops, which can add two or more decades, and an error of 0.1 eV is 0.75 decades at 400 °C.", "one interstitial's passages over the highest saddle": {"100 °C": {"r²SCAN": -20.7, "PBEsol": -20.2, "RPBE": -18.7, "optB86b-vdW": -19.8}, "400 °C": {"r²SCAN": -5.7, "PBEsol": -5.4, "RPBE": -4.6, "optB86b-vdW": -5.2}, "800 °C": {"r²SCAN": 1.3, "PBEsol": 1.5, "RPBE": 2.0, "optB86b-vdW": 1.6}}}, "the lowest form, in r²SCAN": {"form": "The guest lies off the sites, 1.93 Å from the nearest.", "guest's nearest atoms' distances, Å": {"C": [1.93, 1.94, 1.94, 1.94], "Nb": [2.35, 2.35, 2.35, 2.36]}, "guest's Bader charge, e": 2.33, "guest's Bader volume, Å³": 3.1, "guest's moment, μB": 0.0, "relaxation volume, Å³": 17.7, "atoms around the guest (x y z from it, Å)": "C -1.11 -1.11 -1.11; C 1.12 1.12 -1.11; C 1.12 -1.11 1.12; C -1.12 1.12 1.12; Nb -1.35 1.37 -1.35; Nb 1.37 -1.35 -1.35; Nb -1.35 -1.35 1.37; Nb 1.36 1.36 1.36"}, "the highest saddle, in r²SCAN": {"on a hop in which": "the guest moves 2.23 Å", "guest's nearest atoms' distances, Å": {"C": [1.83, 1.83], "Nb": [2.18, 2.33]}, "guest's Bader charge, e": 2.28, "guest's Bader volume, Å³": 3.6, "guest's moment, μB": 0.0, "relaxation volume, Å³": 20.1, "atoms around the guest (x y z from it, Å)": "C -1.57 0.01 0.94; C 0.95 0.01 -1.57; Nb 1.54 0.00 1.54; Nb -1.65 0.02 -1.65; C 0.90 -2.03 0.90; C 0.90 2.04 0.90; Nb -1.40 -2.26 0.93; Nb 0.93 -2.26 -1.40; Nb -1.40 2.28 0.92; Nb 0.92 2.28 -1.40; C -1.37 -2.20 -1.37; C -1.37 2.23 -1.38"}, "path": {"about": "Energies here are r²SCAN's with the quicker settings, over form A, which is the lowest with the final ones. These hops can be repeated without end, and each round advances the guest by 1.58 Å along [0 1 1] on average.", "forms": {"A": {"energy, eV": 0.0, "form": "The guest lies off the sites, 1.93 Å from the nearest."}}, "hops": [{"from": "A", "to": "A", "in which": "the guest moves 2.23 Å", "top, eV": 2.42}]}, "notes_on_the_results": {"doubts": ["In PBEsol and RPBE, unlike r²SCAN, this ideal crystal would gain by forming vacancies or its elements at any chemical potentials, so they have no values at the limits. In PBEsol that may come only from a slight distortion of the perfect supercell."]}, "run_times": ["r²SCAN relaxation of the perfect supercell, in our DFT code (128 atoms): 99 s on 16 vCPUs (AMD EPYC).", "r²SCAN single points at the full cutoff, on the fine mesh with a search for lower electronic states, and on the coarse mesh, in our DFT code, 3 runs (128 to 129 atoms): 640 to 754 s each on 16 vCPUs (AMD EPYC).", "single points in PBEsol, RPBE, optB86b-vdW, in our DFT code, 2 runs (128 to 129 atoms): 96 to 311 s each on 8 vCPUs (AMD EPYC).", "relaxations of a reference crystal or molecule in each functional, in our DFT code, 8 runs (1 to 8 atoms): 4 to 11 s each on 8 vCPUs (AMD EPYC).", "a search for forms and paths with the learned potential PET-OMat-S 1.0, which only proposes structures (129 atoms): 565 s on 8 vCPUs (AMD EPYC).", "a stretch of the search for the lowest path, which is many r²SCAN relaxations and elastic bands, in our DFT code (129 atoms): 796 s on 16 vCPUs (AMD EPYC).", "single points in HSE06, in our DFT code (129 atoms): 41 s on one H200."]}